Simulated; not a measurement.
{"property": "segregation of a dopant, solute or vacancy to a planar fault", "host": "Si", "host_structure": "diamond-cubic", "fault": "extrinsic stacking fault on (1 1 1)", "guest": "interstitial Ag, at a charge of +1", "series": ["Interstitials at the extrinsic stacking fault on (1 1 1) in diamond-cubic Si"], "definition": "A segregation energy is that of the cell with the guest at a site, less that with it at the reference, 13.0 Å from the fault's middle. A negative one means that the fault binds the guest. The cell has a uniform background of opposite charge, and no free carriers. The record is for this charge alone, which needn't be the stable one.", "method": "r²SCAN in VASP 6.6.1, with plane waves and PAW, in a fixed periodic cell of 240 sites, in which the faults lie 31 Å apart and the guest 13.3 Å from its images. The learned potential PET-MAD, which knows no charge, relaxed 17 starts, in the empty spheres and bonds near the fault and far from it. r²SCAN relaxed every atom from 14 starts, among them the potential's lowest forms, shaken and without symmetry. It took the PAW files Si and Ag, and our own optimiser moved the atoms. Any Bader charges are critic2's, on VASP's grid, and any moments are within the PAW spheres. The plane waves had a cutoff of 350 eV, with Gaussian smearing of 0.01 eV, and energies are taken to zero width. The k-mesh was 2×2×1, shifted off Γ. Each final structure was run with and without spin, unless it had closed shells and a gap of over 0.4 eV, and the lower state kept. HSE06 and PBEsol repeated the main sites as single points on r²SCAN's structures, at 350 and 350 eV. The structures were scaled by 0.999 for PBEsol, which brings the pure host to that functional's own volume. HSE06 began from r²SCAN's spin, at the one k-point (¼, ¼, ¼) and with a coarser grid for the orbitals, and its energies add r²SCAN's change from those to its own mesh and grid. There is no spin–orbit coupling, and no vibration or temperature. Neighbours are listed out to 2.87 Å, or to 1.22 times the nearest one's distance if that is more. The clean fault's and the perfect crystal's values are from smaller cells, with their own meshes and cutoffs. VASP's warning BRMIX is harmless where it comes from starting a charged cell with neutral atoms' densities.", "known_errors": "No segregation energy has been checked against a measurement. Wider or longer cells moved ten guests' energies by 0.003 eV (3%) on average, and at most by 0.019. A search with about three times the starts, and harder shakes, changed one of 32 cases drawn at random by over 0.01 eV: an interstitial H, by 0.08. None of those guests had a lone pair. Any checks and tests that are quoted were made in another program, our DFT code, on like cells. On 33 cases in semiconductors, the two programs' segregation energies differed on average by 0.005 eV (2%) in r²SCAN and 0.004 (2%) in HSE06, and at most by 0.04 of 1.5 eV.", "segregation_energy_on_the_lowest_site_found_in_or_beside_the_fault_eV": {"r2SCAN": -0.225, "HSE06": -0.248, "PBEsol": -0.196}, "agreement": "The methods agree on the sign. They span 0.052, or 23% of their mean size.", "sites": [{"height_ang": -0.38, "segregation_energy_eV": {"r2SCAN": -0.037, "HSE06": -0.032, "PBEsol": -0.037}, "r2SCAN": {"neighbours_ang": "2 Si at 2.494, 2 Si at 2.498, 3 Si at 2.769, 3 Si at 2.787", "bader_charge_e": 0.0, "gap_on_a_mesh_that_misses_the_band_edges_eV": 0.94}}, {"height_ang": -3.15, "segregation_energy_eV": {"r2SCAN": -0.225, "HSE06": -0.248, "PBEsol": -0.196}, "r2SCAN": {"neighbours_ang": "6 Si at 2.606, 6 Si at 3.010", "bader_charge_e": 0.1, "gap_on_a_mesh_that_misses_the_band_edges_eV": 0.77}}, {"height_ang": -12.97, "role": "the reference", "stands_at_eV": 0.0, "r2SCAN": {"neighbours_ang": "3 Si at 2.494, 1 Si at 2.498, 3 Si at 2.774, 2 Si at 2.782, 1 Si at 2.785", "bader_charge_e": 0.0, "gap_on_a_mesh_that_misses_the_band_edges_eV": 0.78}}, {"height_ang": 15.34, "segregation_energy_eV": {"r2SCAN": 0.001}, "r2SCAN": {"neighbours_ang": "3 Si at 2.495, 1 Si at 2.497, 3 Si at 2.772, 3 Si at 2.784", "bader_charge_e": 0.0, "gap_on_a_mesh_that_misses_the_band_edges_eV": 0.78}}], "clean_fault_r2SCAN": {"energy_mJ_per_m2": 42.3, "expansion_along_the_normal_ang": 0.036, "volume_for_each_site_ang3": 20.15}, "perfect_crystal_r2SCAN": {"space_group": "Fd-3m (227)", "unstrained_cell_to_which_the_indices_refer": {"a_ang": 5.44, "b_ang": 5.44, "c_ang": 5.44, "alpha": 90.0, "beta": 90.0, "gamma": 90.0}, "bulk_modulus_at_fixed_shape_and_sites_GPa": 98, "unstrained_gap_on_its_own_denser_mesh_eV": 0.78}, "structures_r2SCAN": {"about": "The atoms are those nearest the guest, in Å from it, with z along the fault's normal.", "cell_ang": [[11.54, -6.663, 0.0], [0.0, 13.325, 0.0], [0.0, 0.0, 31.444]], "at_a_height_of_-3.15_ang": ["Ag 0.000 0.000 0.000", "Si -1.988 1.149 -1.231", "Si 0.001 -2.297 -1.231", "Si 0.001 -2.297 1.230", "Si -1.989 1.150 1.229", "Si 1.991 1.149 -1.230", "Si 1.991 1.149 1.229", "Si -1.942 -1.121 2.006", "Si -1.942 -1.122 -2.008", "Si 0.001 2.243 -2.008", "Si 0.001 2.245 2.005", "Si 1.943 -1.121 -2.007", "Si 1.945 -1.122 2.005"], "at_the_reference": ["Ag 0.000 0.000 0.000", "Si 0.003 0.003 2.493", "Si 0.003 -2.348 -0.841", "Si -2.033 1.178 -0.841", "Si 2.037 1.177 -0.840", "Si 0.003 -2.265 1.597", "Si -1.961 1.137 1.597", "Si 1.966 1.136 1.597", "Si -1.958 -1.130 -1.618", "Si 1.964 -1.130 -1.618", "Si 0.002 2.267 -1.618"]}, "run_times": ["r²SCAN relaxation of the perfect crystal, in VASP (2 atoms): 40 s on 16 vCPUs (AMD EPYC).", "r²SCAN relaxation of a fault, with single points of it and of the perfect crystal, in VASP (20 atoms): 206 s on 32 vCPUs (AMD EPYC).", "a search of a guest's sites and forms on the learned potential PET-MAD (240 atoms): 195 s on 16 vCPUs (AMD EPYC).", "r²SCAN runs of the wide cell without a guest, in VASP, 2 runs (240 atoms): 655 to 2,368 s each on 32 vCPUs (AMD EPYC).", "r²SCAN relaxation and single point of a guest at one site, in VASP, 14 runs (241 atoms): 1,805 to 7,164 s each on 32 vCPUs (AMD EPYC, Intel Xeon).", "HSE06 single points on r²SCAN's structures, in VASP, 3 runs (241 atoms): 2,222 to 3,999 s each on 32 vCPUs (AMD EPYC).", "PBEsol search for the perfect crystal's volume, in VASP (2 atoms): 10 s on 16 vCPUs (Intel Xeon).", "PBEsol single points on r²SCAN's structures, in VASP, 3 runs (241 atoms): 295 to 530 s each on 32 vCPUs (AMD EPYC)."]}